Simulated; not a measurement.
{"film": "amorphous In–Ga–Zn oxide (In:Ga:Zn = 5:1:6)", "defect": "one F in place of an O", "series": "F atoms in place of O in amorphous In–Ga–Zn oxide (In:Ga:Zn = 5:1:6), from site to site", "method": "Plane-wave PAW DFT in our DFT code, at the one k-point (¼, ¼, ¼) and at the film's own fixed lattice. r²SCAN found the structures, with the middle of a smooth cutoff at 330 eV in the searches and then at 540 eV. HSE06, DD-PBE0 and HISS are single points at those structures, at 510 eV. DD-PBE0 has 1/ε∞ = 0.256 of exact exchange, by the film's calculated ε∞, and HISS is a double range-separated hybrid. An even number of electrons was relaxed without spin, and then tested for a lower magnetic state in r²SCAN, but not in the hybrids. \"HSE06, relaxed\" is no single point, but has each structure converged again in HSE06. At each charge DFT relaxed starting structures about the site. Where a first round of those gave a form of the wanted sort, with an even number of electrons, a learned potential proposed more. The lowest form of that sort was taken, which needn't be the lowest in the cell. Where hops were searched, it then settled, step by step, into any lower minimum that it reaches with its charge kept, either over less than 0.2 eV or, if that minimum is no hop away, by a way no higher than its lowest hop. The film wasn't annealed about it. At +1 it's the ion F⁻ at the chosen O's site, or within 2.5 Å of it. At −1, r²SCAN searched for a form that traps two further electrons on metals, of which one lies within 4.2 Å of that site or of the ion. Where there is none, or the level (+1/−1) lies over the conduction edge, it's a shallow donor as far as this search shows, and any such trap is at most metastable. Its starts had the ion at or beside its site, so that form and level are for an ion that has had no time to diffuse away. Parting into a neutral vacancy and a distant ion is often lower, and is estimated apart, where both were calculated. That adds the vacancy's formation energy to that of the added ion that is its cell's lowest in r²SCAN, with no interaction or barrier. Charge 0 wasn't searched, since all three traps of one electron that we tested gave it to the band in a larger cell. A hop moves the defect by over 1.5 Å, or changes which anions are bonded to each other. It keeps its charge all the way, and in r²SCAN has a barrier back of at least 0.15 eV. Ways on which the charge leaves for a band weren't aimed at, and don't count. A move of under 2.5 Å counts only if the ion both loses a metal and gains one. Changing places with an O was hardly searched. A hop may only cross the void that it's in, and leaving that can take several times as much, so the lowest doesn't show how mobile it is. Its hops were aimed at places between the film's atoms. Most leave its own site vacant, though an O may move in. Those by way of a second vacancy, which may be far lower, weren't searched. A hop's barrier is r²SCAN's highest saddle over the start, with no zero-point energy or correction for images. Where it has several, those within 0.1 eV of that one were tested too, and some lower ones, as where its prefactor is large. Its rate adds the waiting time over any of them that lengthens the wait by a quarter or more in some method. An untested one may still be the slowest. A rate is along that one way, and counts no time in any minimum but the start. A hop's end may fall further. A single hop may be undone, so these aren't the activation energies of diffusion. Climbing-image nudged elastic bands (NEBs) ran towards the likeliest neighbouring minima. A saddle was sought at each hump, and any that converged was relaxed down both sides, until saddles, or NEBs with no hump, joined the two ends, or a few rounds had run. The lowest hops found are given, with each sort of end in turn. Rates are from harmonic transition-state theory with quantum modes and no thermal expansion, times Skodje and Truhlar's tunnelling factor for a parabolic barrier. A prefactor is one saddle's rate divided by exp(−barrier/kT), so it includes the zero-point energy, which the barrier leaves out. Every method's rate has r²SCAN's prefactor, in which any other mode within 15 cm⁻¹ of zero counts as 15. The modes are the whole cell's, at the lower cutoff. Structures and charges are r²SCAN's. A way that was still unjoined after a few rounds of NEBs was dropped, unless those put it under every joined hop, in which case more were run. In, Ga and Zn count as bonded to O, F or N within 2.65, 2.35 and 2.5 Å, and to Cl within 0.35 more. Two anions are bonded within 2.1 Å, or 2.3 with Cl. A metal's count of O leaves out an added O₂. Its bond to O is broken or made if it passes that length by 0.15 Å on both sides.", "film's_making": "The film is modelled by 7 cubic, periodic and stoichiometric cells of 162 atoms, with no surface and no hydrogen of their own. A learned potential cooled each from a melt, at 10 K/ps from 1,900 to 700 K, at no pressure. 1 more of this film's cells was dropped for beginning to crystallise. r²SCAN relaxed the cells to zero pressure, though a cube keeps a shear stress of about 1 GPa, and aged them: it put a vacancy (neutral, and +2) or a proton at each O, or a hydride beside each metal atom, relaxed, undid that and relaxed again, and kept any form that was over 0.04 eV lower with no O–O or metal–metal bond. A wider search can still find lower ones. A sputtered or ALD film isn't made so, and its structure may differ.", "known_errors": "At 14 sites of seven such defects in two compositions, r²SCAN's search was repeated with about twice the starts and paths. Two, of F and Cl in an O's place, found lower starts and hadn't ended. Of the others' 14 lowest barriers, eight stayed within 0.05 eV, and six fell, by 3 to 23%, so a lower hop is often missed. Converged again in cells four times as large, in r²SCAN at the lower cutoff, 13 barriers moved by 0.06 eV (root mean square; 4% of their mean), and one of them by about 20%. Another, which moves 26 atoms, didn't converge there. At the same structures, 94 r²SCAN barriers, none of them O₂'s, differed in VASP by 0.05 eV (root mean square; 4% of their mean), and the oxide ion's by 9%. Against the RPA at the same structures, 131 barriers of F, Cl, N₂ and the oxide ion differed by 8% in r²SCAN, 4% in HSE06, 5% in DD-PBE0 and 14% in HISS (root mean squares, over their mean of 1.3 eV). These defects' prefactors weren't tested, and nor was the harmonic approximation.", "lab_check": "We know of no measured barrier or rate that is surely this defect's, so these values are unchecked.", "cell": {"atoms": "In30 Ga6 Zn36 O90", "side_Å": 12.76, "film's_density_g/cm³": 6.14}, "site": "cell 2, site 109 (InGaZn2), an O that was chosen at random, apart from its cell's others", "charges": [{"charge": "+1", "start": {"it_is": "a fluoride ion", "its_anions": [{"atom": "F", "its_metals_(and_how_many_O_each_has)": "Zn at 2.07 Å (3 O), In at 2.15 Å (5 O), Zn at 2.17 Å (3 O)", "Bader_charge_e": -0.79}]}, "search": "18 relaxations at neighbouring places, 13 NEBs and 9 saddles, some of which may be the same", "hops": [{"hop": "F moves to another place", "its_move_Å": 2.88, "its_metals": {"kept": "Zn", "lost": "InZn", "gained": "InZn"}, "from_its_site_at_the_start_and_the_end_Å": [0.2, 2.8], "an_O_ends_within_1_Å_of_where_it_was": false, "saddles_on_the_way": 1, "film's_change": {"furthest_move": "F by 2.88 Å", "move_over_0.5_Å": "1 F and 1 O", "bonds_made": "2 Zn–O"}, "saddle": {"its_unstable_mode_moves_most": "F", "its_anions": [{"atom": "F", "its_metals_(and_how_many_O_each_has)": "Zn at 1.91 Å (3 O)", "Bader_charge_e": -0.78}], "atoms_within_3.5_Å_of_the_moving_F_xyz": "F 0.00 0.00 0.00; Zn 1.69 -0.14 0.88; O 1.43 -2.11 0.58; O -0.31 2.61 0.27; In -2.18 -1.39 1.22; Zn 0.25 0.34 -3.03; Zn 0.15 0.65 3.01; Zn -2.22 2.14 0.21; Zn 1.18 -2.55 -1.29; O -3.05 0.38 0.35; O -0.64 -1.15 2.86; O -2.17 -2.15 -0.81; O 0.46 -1.60 -2.78; O 2.00 1.12 2.41", "imaginary_wavenumber_cm⁻¹": 121}, "end": {"it_is": "a fluoride ion", "its_anions": [{"atom": "F", "its_metals_(and_how_many_O_each_has)": "Zn at 2.04 Å (3 O), Zn at 2.26 Å (4 O), In at 2.31 Å (5 O)", "Bader_charge_e": -0.78}]}, "end_over_the_start_eV": {"r²SCAN": 1.48, "HSE06": 1.47, "DD-PBE0": 1.46, "HISS": 1.45, "HSE06, relaxed": 1.47}, "barrier_eV": {"r²SCAN": 1.67, "HSE06": 1.67, "DD-PBE0": 1.68, "HISS": 1.72, "HSE06, relaxed": 1.67}, "barrier's_range_across_methods": {"eV": 0.05, "percent_of_their_mean": 3}, "zero-point_change_eV": 0.02, "rates": {"100 °C": {"prefactor_THz": 1.7, "log10_of_the_rate_per_second": {"r²SCAN": -10.3, "HSE06": -10.3, "DD-PBE0": -10.4, "HISS": -11.0, "HSE06, relaxed": -10.3}, "range_in_decades": 0.7}, "250 °C": {"prefactor_THz": 1.9, "log10_of_the_rate_per_second": {"r²SCAN": -3.8, "HSE06": -3.8, "DD-PBE0": -3.9, "HISS": -4.3, "HSE06, relaxed": -3.8}, "range_in_decades": 0.5}, "400 °C": {"prefactor_THz": 2.0, "log10_of_the_rate_per_second": {"r²SCAN": -0.2, "HSE06": -0.2, "DD-PBE0": -0.2, "HISS": -0.6, "HSE06, relaxed": -0.2}, "range_in_decades": 0.4}}}], "barriers_of_the_other_hops_that_were_found,_in_r²SCAN_at_the_lower_cutoff_eV": [2.95, 3.06, 3.16, 3.18, 3.25]}], "note_on_the_runs": "A run of rough relaxations has up to four, with the time of all and the steps of the longest.", "run_times": ["rough r²SCAN relaxations of a search, in our DFT code, 5 runs (162 atoms): 474 to 1,017 s each on 4 vCPUs (AMD EPYC, Intel Xeon).", "rough r²SCAN bands, with their saddles and descents, in our DFT code, 13 runs (162 atoms): 336 to 3,524 s each on 4 vCPUs (AMD EPYC, Intel Xeon).", "r²SCAN saddle search and single point, in our DFT code (162 atoms): 417 s on 8 vCPUs (Intel Xeon).", "single points in HSE06, DD-PBE0, HISS, with the search for lower states, in our DFT code, 2 runs (162 atoms): 674 to 781 s each on 16 vCPUs (AMD EPYC).", "HSE06 saddle search and single point, in our DFT code (162 atoms): 1,854 s on 16 vCPUs (Intel Xeon).", "r²SCAN relaxation and single point, in our DFT code (162 atoms): 343 s on 8 vCPUs (Intel Xeon).", "HSE06 relaxation and single point, in our DFT code (162 atoms): 1,068 s on 16 vCPUs (Intel Xeon).", "the whole cell's rough r²SCAN force constants, by finite differences, in our DFT code, 2 runs (162 atoms): 195 to 229 s each on one H100."]}